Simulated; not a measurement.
{"series": "Adsorption of the compounds MMe3 on α-cristobalite SiO₂(101) with 4.9 NH₂ per nm²", "what_changes": "the central atom M", "about": "These values are gathered from the members' own records, and the series may have further members that aren't given here. A pair of members is compared in the methods that have both. The methods disagree on it if two put it in opposite orders, each by more than any stated margin, and it's otherwise too close to tell if one is within that margin. Signs are counted likewise. A percentage is null where the mean size is within the margin. Agreement between methods doesn't show that they're right.", "quantities": [{"quantity": "adsorption energy, in eV", "methods_and_checks": ["Plane-wave PAW DFT, with one adsorbate in a periodic slab's cell. A learned potential proposed the poses, r²SCAN+rVV10 relaxed the best, and the other functionals took its lowest structure, which they relaxed again on metals and left as it was elsewhere, so another form may be lower in them. Each value is for the lowest structure found in which the adsorbate stays whole, counted from the clean slab and the free adsorbate, and is negative for binding. A member that reacted in every start, or in effect in its lowest structure, is missing. Reactions weren't searched for and no barrier was calculated, so a member with no remark on a lower product may be only metastable too. Members can also differ in their cell, as each one's coverage shows, and unlike surfaces in their slab's thickness and in how fully they're ended."], "members": [{"member": "AlMe3", "note": "0.6 per nm²; Al bonded to the surface's N at 2.04 Å; counted from a metastable form of the clean slab; counted from the monomer, though its vapour can be largely dimers; its class is unchecked against measurements", "r²SCAN+rVV10": -1.53, "rev-vdW-DF2": -1.36, "RPBE-D3": -1.38, "HSE06-D3": -1.58, "ωB97M-V": -1.49}, {"member": "GaMe3", "note": "0.6 per nm²; Ga bonded to the surface's N at 2.15 Å; counted from a metastable form of the clean slab; its class is unchecked against measurements", "r²SCAN+rVV10": -1.15, "rev-vdW-DF2": -0.98, "RPBE-D3": -0.99, "HSE06-D3": -1.18, "ωB97M-V": -1.11}, {"member": "InMe3", "note": "0.6 per nm²; In bonded to the surface's N at 2.37 Å; counted from a metastable form of the clean slab; its class is unchecked against measurements", "r²SCAN+rVV10": -1.15, "rev-vdW-DF2": -0.97, "RPBE-D3": -0.98, "HSE06-D3": -1.18, "ωB97M-V": -1.12}], "agreement": {"margin": 0.05, "all methods": {"on_each_member's_sign": {"agree": 3, "disagree": 0}, "on_each_pair's_order": {"agree": 2, "disagree": 0, "too_close_to_tell": 1}}, "rev-vdW-DF2 against r²SCAN+rVV10": {"on_each_member's_sign": {"agree": 3, "disagree": 0}, "on_each_pair's_order": {"agree": 2, "disagree": 0, "too_close_to_tell": 1}, "mean_difference": 0.173, "mean_absolute_difference_as_percent_of_the_mean_size": 13.6, "mean_absolute_difference_in_changes_between_members_as_percent_of_their_mean_size": 2.6}, "RPBE-D3 against r²SCAN+rVV10": {"on_each_member's_sign": {"agree": 3, "disagree": 0}, "on_each_pair's_order": {"agree": 2, "disagree": 0, "too_close_to_tell": 1}, "mean_difference": 0.16, "mean_absolute_difference_as_percent_of_the_mean_size": 12.5, "mean_absolute_difference_in_changes_between_members_as_percent_of_their_mean_size": 5.3}, "HSE06-D3 against r²SCAN+rVV10": {"on_each_member's_sign": {"agree": 3, "disagree": 0}, "on_each_pair's_order": {"agree": 2, "disagree": 0, "too_close_to_tell": 1}, "mean_difference": -0.0367, "mean_absolute_difference_as_percent_of_the_mean_size": 2.9, "mean_absolute_difference_in_changes_between_members_as_percent_of_their_mean_size": 5.3}, "ωB97M-V against r²SCAN+rVV10": {"on_each_member's_sign": {"agree": 3, "disagree": 0}, "on_each_pair's_order": {"agree": 2, "disagree": 0, "too_close_to_tell": 1}, "mean_difference": 0.0367, "mean_absolute_difference_as_percent_of_the_mean_size": 2.9, "mean_absolute_difference_in_changes_between_members_as_percent_of_their_mean_size": 2.6}}}]}